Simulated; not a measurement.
{"what": "One Ar atom of 35 eV hits a rearranged form of amorphous Si₃N₄ with NH₂ and NH, along the normal, as an ion from a plasma would", "aimed_at": "a point 0.1 Å from the middle of the widest gap between the top atoms", "series": "Other records change one of the energy, the projectile, the angle, the aim and the surface.", "method": "Born–Oppenheimer dynamics on r²SCAN forces from plane-wave PAW DFT in VASP, at a cutoff of 400 eV, with the PAW files Si_GW, N_GW_new, H_GW and Ar_GW, the Γ point, Gaussian smearing of 0.08 eV and no dipole correction. Our script moved the atoms by velocity Verlet, with a varying time step. The slab was relaxed in r²SCAN, to forces of 0.04 eV/Å, and starts at rest, with no thermal or zero-point motion. The Ar arrives as a neutral atom with 35 eV far from the surface, and stands for an ion that has been neutralised on its way in. The atoms at the slab's back are on weak springs, with friction and a mass of at least 16 daltons, so that they take up the shock as a deep solid would. Atoms over 6.1 Å to the side of the first contact have a weaker friction, which takes up what would have spread sideways, unless the projectile has touched them or they're off their sites. Spin-polarised states are tried as atoms come loose. They're also tried every 70 steps while a bond is broken. From 329 fs on, up to 32 more trials come every four steps while a recoil of B, C, N, O, S, Se, Mo or W that has been torn from its bonds has no moment, or has come back with a high spin (when a lower one is tried), and up to 20 of them every ten steps while a bond is broken and there's no spin. A torn recoil counts as loose. If a trial's state is lower, and the atom or group that gains the moment is loose, that gets the difference back as motion, having been pulled back by too high a state. Otherwise the difference is lost. Whatever comes clear of the slab is taken out of the cell, and its energy is corrected for the rest of its way by calculating it and the slab apart. The run ends 60 fs after the last atom had 1 eV or was on its way out, or at a limit of time or steps. It goes on for up to 510 fs after the hardest collision while a halogen, or a projectile heavier than He, is driven in and most of the energy is potential, since it may then rebound. This one reached its limit at 329 fs, and was continued while something was on its way out, for up to half as long again. If a bond has changed, an atom other than H is over 2 Å from its place, or the slab has gained or lost an atom, it's then relaxed with its back held, which is a sudden quench.", "surface": "The slab was cut from a glass that learned NEP potentials quenched from the melt, and that r²SCAN+rVV10 relaxed to zero stress. Its lower part is held, and the cut bonds there are capped with H. The learned PET-MAD-S 1.6 annealed both the glass and the slab's top, and r²SCAN+rVV10 then chose among several forms. This is one patch of 1.2 nm² of one glass, whose sites differ from each other and from other patches'. Its top has tetrahedra that share an edge, which may be unusually reactive. All that, and any count in its name, describes the surface as it was first made. A further search with nothing added, on learned potentials and then in DFT, found a rearranged form, which is the start here. Its energy against the first, in eV a cell, is -0.89 in r²SCAN+rVV10, -1.07 in RPBE and -0.80 in rev-vdW-DF2. Back bonds broken: 3 Si–N. New ones: 2 Si–N. It has 2 more NH and 1 fewer NH₂. Pairs of tetrahedra that share an edge, which may be unusually reactive: 6, against 5 at first. A real surface needn't have this form. For this impact it was repeated sideways, to 2 times the area. The cell is Si₆₂N₉₂H₅₆, over 233 Å², and 10.2 Å thick. Here only 54 atoms count as its back, and the rest are free.", "known_errors": "This is one trajectory, and no yield or mean. The first collision changes smoothly with the aim and the energy, but what leaves and what damage stays can change wholly with a shift of a few tenths of an Å, as a real surface's vibrations would bring. The surface is undamaged, where one under a plasma is soon disordered. The electrons stay in their ground state, so an ion's neutralisation energy and any heating of the electrons are left out. Along the part of its path that lies no more than 1 Å outside the slab, Lindhard and Scharff's formula puts the projectile's loss to them at 2.3 eV (7% of its energy), which is only a rough guide for so slow an atom, and ignores the slab's gap, which should lessen it. The usual cells' sizes and frictions were tested with the learned potential NEP89 and a ZBL repulsion, on 780 impacts of Ar at 25 to 75 eV on 13 surfaces, against cells of about 800 to 1,500 atoms, which for the amorphous ones were wider but no deeper. The projectile's fate was the same in 97%, and the energy that it kept differed by a mean 0.4% of the impact's. Where either cell lost an atom off its top, both lost as many in about 70%. The counts of broken bonds differed by 28% of their mean. This sort of impact hasn't been checked against measurements.", "doubts": ["Some of these results are doubtful; see the notes after them."], "depths": "Depths count down from the host's top, which is the highest atom of its own elements in the slab at rest, outside any loose molecule, and are negative above that. Bonds are judged by distance.", "first_atoms_near_the_line_of_flight_in_r²SCAN": [{"atom": "H", "depth_Å": 2.11, "off_the_line_by_Å": 1.87, "bonded_to": "1 N", "its_shortest_bond_Å": 1.02, "Bader_charge_e": 0.48}, {"atom": "N", "depth_Å": 3.13, "off_the_line_by_Å": 0.54, "bonded_to": "2 Si and 1 H", "its_shortest_bond_Å": 1.03, "Bader_charge_e": -2.04}, {"atom": "Si", "depth_Å": 3.14, "off_the_line_by_Å": 1.71, "bonded_to": "4 N", "its_shortest_bond_Å": 1.68, "Bader_charge_e": 3.08}, {"atom": "H", "depth_Å": 3.8, "off_the_line_by_Å": 0.4, "bonded_to": "1 N", "its_shortest_bond_Å": 1.03, "Bader_charge_e": 0.49}], "outcome_in_r²SCAN": "The Ar is reflected, and keeps 2.29 eV (6.5% of its energy). Nothing else leaves within 354 fs. The impact reaches the slab's back, so the slab wasn't relaxed.", "the_trajectory_in_r²SCAN": {"fs": 354, "steps": 438, "the_projectile's_greatest_depth_Å": 4.2, "its_closest_approaches_Å": {"H": 1.77, "N": 1.61, "Si": 1.99}, "what_came_clear": [{"what": "Ar", "through": "the top", "clear_after_fs": 354, "kinetic_energy_far_away_eV": 2.29, "degrees_from_the_normal": 25, "turned_by_degrees": 155, "cost_of_the_rest_of_its_way_when_taken_out_eV": 0.02}], "greatest_kinetic_energy_of_one_of_the_slab's_atoms_eV": {"Si": {"in_the_trajectory": 1.76, "from_a_head-on_collision_of_two_free_atoms": 33.94}, "N": {"in_the_trajectory": 12.34, "from_a_head-on_collision_of_two_free_atoms": 26.91}, "H": {"in_the_trajectory": 2.04, "from_a_head-on_collision_of_two_free_atoms": 3.36}}, "where_the_energy_is_at_the_end_eV": {"the_motion_of_all_that_left": 2.28, "the_motion_of_all_that_stayed": 5.68, "potential_energy": 8.97, "taken_up_by_friction": 19.55, "lost_by_the_total's_error": -1.49}, "some_steps": {"columns": ["fs", "the projectile's depth, Å", "its kinetic energy, eV", "its nearest atom, Å", "the slab's kinetic energy, eV", "the potential energy, eV"], "rows": [[1.0, -0.6, 35.04, "H 3.29", 0.0, -0.04], [6.0, 0.05, 35.0, "H 2.78", 0.0, 0.02], [11.0, 0.7, 34.32, "H 2.34", 0.01, 0.69], [16.1, 1.34, 30.11, "N 1.92", 0.3, 4.6], [22.0, 1.98, 17.44, "N 1.61", 5.38, 12.25], [31.1, 2.6, 7.41, "Si 2.01", 15.08, 12.53], [42.4, 3.13, 5.51, "Si 2.26", 13.72, 15.79], [96.5, 4.2, 0.75, "H 1.96", 10.93, 19.41], [208.5, 3.14, 0.91, "H 2.37", 8.06, 13.8], [293.9, 1.03, 2.13, "H 2.59", 6.07, 11.08], [349.9, -0.65, 2.31, "H 3.48", 5.46, 9.33]]}}, "the_hardest_collision": {"about": "The step with the greatest force on the projectile, before anything had left. Its potential energy counts from the slab at rest and the projectile far away, and is a single point in each method on r²SCAN's structures.", "fs": 22.0, "depth_Å": 1.98, "nearest_atom": "N", "distance_Å": 1.61, "r²SCAN_force_eV_per_Å": 26.9, "the_projectile's_kinetic_energy_eV": 17.44, "potential_energy_eV": {"r²SCAN": 12.24, "r²SCAN+rVV10": 12.05, "PBEsol": 11.48, "RPBE": 12.71, "HSE06": 12.28}, "the_methods'_spread": "1.23 eV, which is 4% of the impact's energy", "potential_energy_in_tests_eV": {"r²SCAN with a cutoff of 600 eV": 12.2}}, "starting_structure": {"about": "36 atoms at and beneath the first contact, relaxed in r²SCAN. All places are in Cartesian Å, with x and y from the aim, and z from the host's top. The line of flight crosses x = y = 0 at z = -1.51.", "cell": [[-10.136, 10.854, 0.0], [-11.321, -10.854, 0.0], [0.0, 0.0, 24.2]], "r²SCAN_gap_on_these_k-points_eV": 4.22, "atoms": ["H 3.44 -2.28 0.73", "H -3.59 0.36 0.19", "H 4.00 -0.88 0.02", "N 3.29 -1.60 0.00", "H -4.24 1.83 -0.24", "N -4.16 0.85 -0.50", "H 0.77 -3.60 -1.05", "H 3.23 1.66 -1.36", "N 1.71 -3.55 -1.40", "Si 2.77 -2.14 -1.51", "N 3.82 2.35 -1.81", "N -2.67 -0.91 -2.03", "H 1.87 -0.01 -2.11", "Si -3.69 0.53 -2.12", "N 2.45 -0.75 -2.50", "Si -3.37 -2.42 -2.51", "H 0.56 -2.17 -2.60", "N 3.63 -3.06 -2.66", "N -0.40 -2.44 -2.77", "N -2.75 1.85 -2.81", "H 0.31 3.07 -3.08", "N -0.41 0.34 -3.13", "Si -1.35 -1.05 -3.14", "N -2.47 -3.74 -3.31", "Si -1.35 1.60 -3.79", "H 0.35 0.18 -3.80", "Si -0.82 -3.76 -3.83", "N -0.28 2.88 -3.88", "Si 2.82 -0.45 -4.17", "N 3.18 1.28 -4.32", "N -2.24 -1.17 -4.62", "N 1.48 -0.97 -5.14", "Si 1.15 -2.67 -5.36", "N -0.51 -3.02 -5.42", "N -1.92 1.42 -5.43", "Si -2.73 -0.05 -5.82"]}, "notes_on_the_results": {"doubts": ["The total energy rose by up to 1.49 eV (4% of the impact's energy).", "The run reached its limit of steps at 329 fs, and was stopped at 354, so more might yet have happened."]}, "run_times": ["r²SCAN relaxation in VASP (210 atoms): 3,428 s on 32 vCPUs (Intel Xeon).", "single points of a free atom or molecule in VASP, in several spin states (r²SCAN), 2 runs (1 atoms): 32 to 34 s each on 16 vCPUs (AMD EPYC, Intel Xeon).", "a leg of a r²SCAN trajectory in VASP, 8 runs (211 atoms): 1,156 to 7,478 s each on 32 vCPUs (AMD EPYC).", "single points in VASP (r²SCAN, r²SCAN+rVV10, PBEsol, RPBE), 2 runs (210 to 211 atoms): 425 to 828 s each on 32 vCPUs (AMD EPYC, Intel Xeon).", "single points of a free atom or molecule in VASP, in several spin states (r²SCAN, r²SCAN+rVV10, PBEsol, RPBE) (1 atoms): 54 s on 16 vCPUs (AMD EPYC).", "r²SCAN single point in VASP, with Bader's charges by critic2 (210 atoms): 296 s on 32 vCPUs (AMD EPYC).", "single points in VASP (r²SCAN, HSE06), 2 runs (210 to 211 atoms): 1,296 to 1,549 s each on 32 vCPUs (AMD EPYC).", "single points of a free atom or molecule in VASP, in several spin states (r²SCAN, HSE06) (1 atoms): 52 s on 16 vCPUs (AMD EPYC).", "single point in VASP (r²SCAN), 2 runs (210 to 211 atoms): 468 to 625 s each on 32 vCPUs (Intel Xeon)."]}